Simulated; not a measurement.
{"film": "amorphous In–Ga–Zn oxide (In:Ga:Zn = 2:3:1)", "defect": "one added Cl", "series": "Added Cl atoms in amorphous In–Ga–Zn oxide (In:Ga:Zn = 2:3:1), from site to site", "method": "Plane-wave PAW DFT in our DFT code, at the one k-point (¼, ¼, ¼) and at the film's own fixed lattice. r²SCAN found the structures, with the middle of a smooth cutoff at 330 eV in the searches and then at 540 eV. HSE06, DD-PBE0 and HISS are single points at those structures, at 510 eV. DD-PBE0 has 1/ε∞ = 0.282 of exact exchange, by the film's calculated ε∞, and HISS is a double range-separated hybrid. An even number of electrons was relaxed without spin, and then tested for a lower magnetic state in r²SCAN, but not in the hybrids. \"HSE06, relaxed\" is no single point, but has each structure converged again in HSE06. At each charge DFT relaxed starting structures about the site. Where a first round of those gave a form of the wanted sort, with an even number of electrons, a learned potential proposed more. The lowest form of that sort was taken, which needn't be the lowest in the cell. Where hops were searched, it then settled, step by step, into any lower minimum that it reaches with its charge kept, either over less than 0.2 eV or, if that minimum is no hop away, by a way no higher than its lowest hop. The film wasn't annealed about it. Only the ion Cl⁻ was searched, between the film's atoms or in the place of an O that it pushes out. The first starts lay within about 3.5 Å of the chosen O, and were followed wherever they relaxed to. A hop moves the defect by over 1.5 Å, or changes which anions are bonded to each other. It keeps its charge all the way, and in r²SCAN has a barrier back of at least 0.15 eV. Ways on which the charge leaves for a band weren't aimed at, and don't count. A move of under 2.5 Å counts only if the ion both loses a metal and gains one. Changing places with an O was hardly searched. A hop may only cross the void that it's in, and leaving that can take several times as much, so the lowest doesn't show how mobile it is. A hop's barrier is r²SCAN's highest saddle over the start, with no zero-point energy or correction for images. Where it has several, those within 0.1 eV of that one were tested too, and some lower ones, as where its prefactor is large. Its rate adds the waiting time over any of them that lengthens the wait by a quarter or more in some method. An untested one may still be the slowest. A rate is along that one way, and counts no time in any minimum but the start. A hop's end may fall further. A single hop may be undone, so these aren't the activation energies of diffusion. Climbing-image nudged elastic bands (NEBs) ran towards the likeliest neighbouring minima. A saddle was sought at each hump, and any that converged was relaxed down both sides, until saddles, or NEBs with no hump, joined the two ends, or a few rounds had run. The lowest hops found are given, with each sort of end in turn. Rates are from harmonic transition-state theory with quantum modes and no thermal expansion, times Skodje and Truhlar's tunnelling factor for a parabolic barrier. A prefactor is one saddle's rate divided by exp(−barrier/kT), so it includes the zero-point energy, which the barrier leaves out. Every method's rate has r²SCAN's prefactor, in which any other mode within 15 cm⁻¹ of zero counts as 15. The modes are the whole cell's, at the lower cutoff. Structures and charges are r²SCAN's. A way that was still unjoined after a few rounds of NEBs was dropped, unless those put it under every joined hop, in which case more were run. In, Ga and Zn count as bonded to O, F or N within 2.65, 2.35 and 2.5 Å, and to Cl within 0.35 more. Two anions are bonded within 2.1 Å, or 2.3 with Cl. A metal's count of O leaves out an added O₂. Its bond to O is broken or made if it passes that length by 0.15 Å on both sides.", "film's_making": "The film is modelled by 8 cubic, periodic and stoichiometric cells of 174 atoms, with no surface and no hydrogen of their own. A learned potential cooled each from a melt, at 10 K/ps from 1,900 to 700 K, at no pressure. r²SCAN relaxed the cells to zero pressure, though a cube keeps a shear stress of about 1 GPa, and aged them: it put a vacancy (neutral, and +2) or a proton at each O, or a hydride beside each metal atom, relaxed, undid that and relaxed again, and kept any form that was over 0.04 eV lower with no O–O or metal–metal bond. A wider search can still find lower ones. A sputtered or ALD film isn't made so, and its structure may differ.", "known_errors": "At 14 sites of seven such defects in two compositions, r²SCAN's search was repeated with about twice the starts and paths. Two, of F and Cl in an O's place, found lower starts and hadn't ended. Of the others' 14 lowest barriers, eight stayed within 0.05 eV, and six fell, by 3 to 23%, so a lower hop is often missed. Converged again in cells four times as large, in r²SCAN at the lower cutoff, 13 barriers moved by 0.06 eV (root mean square; 4% of their mean), and one of them by about 20%. Another, which moves 26 atoms, didn't converge there. At the same structures, 94 r²SCAN barriers, none of them O₂'s, differed in VASP by 0.05 eV (root mean square; 4% of their mean), and the oxide ion's by 9%. Against the RPA at the same structures, 131 barriers of F, Cl, N₂ and the oxide ion differed by 8% in r²SCAN, 4% in HSE06, 5% in DD-PBE0 and 14% in HISS (root mean squares, over their mean of 1.3 eV). These defects' prefactors weren't tested, and nor was the harmonic approximation.", "lab_check": "We know of no measured barrier or rate that is surely this defect's, so these values are unchecked.", "cell": {"atoms": "In24 Ga36 Zn12 O102", "side_Å": 12.98, "film's_density_g/cm³": 5.81}, "site": "cell 2, site 93, an O that was chosen at random, apart from its cell's others", "charges": [{"charge": "−1", "start": {"it_is": "a chloride ion", "its_anions": [{"atom": "Cl", "its_metals_(and_how_many_O_each_has)": "In at 2.55 Å (4 O), In at 2.76 Å (5 O)", "Bader_charge_e": -0.69}]}, "search": "21 relaxations at neighbouring places, 26 NEBs and 30 saddles, some of which may be the same", "hops": [{"hop": "Cl moves to another place", "its_move_Å": 4.14, "its_metals": {"kept": "none", "lost": "In2", "gained": "In3"}, "saddles_on_the_way": 1, "film's_change": {"furthest_move": "Cl by 4.14 Å", "move_over_0.5_Å": "1 Cl and 3 O", "bonds_broken": "1 Ga–O and 2 Zn–O", "bonds_made": "1 In–O and 2 Ga–O"}, "saddle": {"its_unstable_mode_moves_most": "Cl", "its_anions": [{"atom": "Cl", "its_metals_(and_how_many_O_each_has)": "In at 2.55 Å (4 O), In at 2.86 Å (5 O)", "Bader_charge_e": -0.67}], "atoms_within_3.5_Å_of_the_moving_Cl_xyz": "Cl 0.00 0.00 0.00; In 1.34 -0.76 -2.04; O 2.35 -1.27 -0.28; Ga 2.57 0.16 0.90; O -2.64 -0.42 -0.61; In -1.59 -2.28 -0.68; O 1.81 1.56 1.73; Ga -2.29 1.24 -1.45; O -1.23 2.57 -0.98; O -1.93 -0.53 2.28; O -0.54 -1.81 -2.44; Ga 0.72 2.92 1.50; Zn -0.93 0.92 3.10; Ga -3.22 -0.05 1.10", "imaginary_wavenumber_cm⁻¹": 79}, "end": {"it_is": "a chloride ion", "its_anions": [{"atom": "Cl", "its_metals_(and_how_many_O_each_has)": "In at 2.49 Å (5 O), In at 2.68 Å (5 O), In at 2.88 Å (5 O)", "Bader_charge_e": -0.67}]}, "end_over_the_start_eV": {"r²SCAN": -0.24, "HSE06": -0.32, "DD-PBE0": -0.34, "HISS": -0.46, "HSE06, relaxed": -0.32}, "barrier_eV": {"r²SCAN": 1.34, "HSE06": 1.17, "DD-PBE0": 1.12, "HISS": 0.95, "HSE06, relaxed": 1.17}, "barrier's_range_across_methods": {"eV": 0.39, "percent_of_their_mean": 34}, "zero-point_change_eV": 0.06, "rates": {"100 °C": {"prefactor_THz": 1.2, "log10_of_the_rate_per_second": {"r²SCAN": -6.0, "HSE06": -3.6, "DD-PBE0": -3.1, "HISS": -0.7, "HSE06, relaxed": -3.7}, "range_in_decades": 5.3}, "250 °C": {"prefactor_THz": 1.7, "log10_of_the_rate_per_second": {"r²SCAN": -0.6, "HSE06": 1.0, "DD-PBE0": 1.4, "HISS": 3.1, "HSE06, relaxed": 1.0}, "range_in_decades": 3.8}, "400 °C": {"prefactor_THz": 2.0, "log10_of_the_rate_per_second": {"r²SCAN": 2.3, "HSE06": 3.6, "DD-PBE0": 3.9, "HISS": 5.2, "HSE06, relaxed": 3.5}, "range_in_decades": 2.9}}}, {"hop": "Cl moves to another place", "its_move_Å": 2.93, "its_metals": {"kept": "none", "lost": "In2", "gained": "Ga"}, "saddles_on_the_way": 3, "film's_change": {"furthest_move": "Cl by 2.93 Å", "move_over_0.5_Å": "1 Cl, 6 O and 2 Ga", "bonds_broken": "2 In–O, 2 Ga–O and 2 Zn–O", "bonds_made": "1 In–O and 3 Ga–O"}, "saddle": {"its_unstable_mode_moves_most": "Cl", "its_anions": [{"atom": "Cl", "its_metals_(and_how_many_O_each_has)": "Ga at 2.19 Å (4 O)", "Bader_charge_e": -0.66}], "atoms_within_3.5_Å_of_the_moving_Cl_xyz": "Cl 0.00 0.00 0.00; Ga -1.28 -0.65 -1.66; Ga 1.96 0.94 1.65; O -1.24 -2.50 -0.66; O 2.27 -0.83 1.62; O -0.78 0.94 -2.66; O 0.45 0.78 2.78; O 1.92 2.28 0.38; Ga -1.94 -2.09 0.97; Zn 0.60 -1.26 2.87; O -2.43 2.12 0.04; In 1.10 2.04 -2.49; O -2.87 -0.67 1.76; O -3.11 -0.77 -1.29; O -0.69 -2.56 2.23", "imaginary_wavenumber_cm⁻¹": 66}, "end": {"it_is": "a chloride ion", "its_anions": [{"atom": "Cl", "its_metals_(and_how_many_O_each_has)": "Ga at 2.31 Å (4 O)", "Bader_charge_e": -0.68}]}, "end_over_the_start_eV": {"r²SCAN": 0.79, "HSE06": 0.74, "DD-PBE0": 0.73, "HISS": 0.76, "HSE06, relaxed": 0.73}, "barrier_eV": {"r²SCAN": 2.02, "HSE06": 1.92, "DD-PBE0": 1.89, "HISS": 1.87, "HSE06, relaxed": 1.91}, "barrier's_range_across_methods": {"eV": 0.15, "percent_of_their_mean": 8}, "zero-point_change_eV": 0.03, "rates": {"100 °C": {"prefactor_THz": 38.0, "log10_of_the_rate_per_second": {"r²SCAN": -13.7, "HSE06": -12.4, "DD-PBE0": -11.9, "HISS": -11.7, "HSE06, relaxed": -12.3}, "range_in_decades": 2.0}, "250 °C": {"prefactor_THz": 50.0, "log10_of_the_rate_per_second": {"r²SCAN": -5.8, "HSE06": -4.8, "DD-PBE0": -4.5, "HISS": -4.3, "HSE06, relaxed": -4.7}, "range_in_decades": 1.4}, "400 °C": {"prefactor_THz": 56.0, "log10_of_the_rate_per_second": {"r²SCAN": -1.4, "HSE06": -0.6, "DD-PBE0": -0.4, "HISS": -0.2, "HSE06, relaxed": -0.6}, "range_in_decades": 1.1}}}], "barriers_of_the_other_hops_that_were_found,_in_r²SCAN_at_the_lower_cutoff_eV": [2.24, 2.42, 2.88], "notes": ["r²SCAN's search also met a minimum 0.38 eV under the start, with the defect 4.1 Å away and 8 of the atoms moved by over 0.5 Å."]}], "note_on_the_runs": "A run of rough relaxations has up to four, with the time of all and the steps of the longest.", "run_times": ["rough r²SCAN relaxations of a search, in our DFT code, 6 runs (175 atoms): 229 to 2,125 s each on 4 vCPUs (AMD EPYC, Intel Xeon).", "rough r²SCAN bands, with their saddles and descents, in our DFT code, 26 runs (175 atoms): 241 to 10,177 s each on 4 vCPUs (AMD EPYC, Intel Xeon).", "r²SCAN saddle search and single point, in our DFT code, 2 runs (175 atoms): 440 s each on 8 vCPUs (Intel Xeon).", "single points in HSE06, DD-PBE0, HISS, with the search for lower states, in our DFT code, 4 runs (175 atoms): 40 to 58 s each on one H100.", "HSE06 saddle search and single point, in our DFT code, 2 runs (175 atoms): 38 to 41 s each on one H100.", "r²SCAN relaxation and single point, in our DFT code, 2 runs (175 atoms): 199 to 434 s each on 8 vCPUs (AMD EPYC, Intel Xeon).", "HSE06 relaxation and single point, in our DFT code, 2 runs (175 atoms): 23 to 37 s each on one H100.", "the whole cell's rough r²SCAN force constants, by finite differences, in our DFT code, 3 runs (175 atoms): 197 to 240 s each on one H100."]}